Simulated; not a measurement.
{"material": "P2₁3 FeSi(100) on P4₂/mnm SnO₂(100)", "family": "junctions of semiconductors and insulators", "design": {"substrate": "SnO2", "film": "FeSi", "fit": 1}, "method": "One abrupt interface between two stoichiometric slabs in vacuum, at 0 K, with the film strained to the substrate. Each crystal was relaxed beforehand in r²SCAN+rVV10 in VASP. The learned potential PET-MAD ranked its faces and endings, and with D3 chose the arrangement, and but for a ferromagnet set the film's thinning and inner displacements and each slab's far face, which DFT holds as they are. r²SCAN+rVV10 in our DFT code (PAW, 480 eV, dipole correction) relaxed up to 6 Å on each side of the interface, and the same atoms of each slab alone, for up to three pairs of endings. The values are those of the pair with the highest work of separation less what its two cuts cost in the potential. Band edges are those of the unstrained bulk crystals in HSE06, plus any spin–orbit shift from r²SCAN in VASP, lined up by the atoms' potentials in each slab's middle, and followed to the interface along any field there.", "check_against_measurements": {"summary": "The valence offsets were compared with published measurements on 103 pairs, whatever face was measured, and the conduction offsets on 40, many of them derived from measured gaps. They were 0.91 and 0.93 eV off (root mean square). Half of the valence offsets were within 0.38 eV, but 19 missed by over 1 eV, and the worst by 3.9 eV. Sorted afterwards, those with a face that is said to be made neutral by a partly filled plane, or with a warning of a field, did no better than predicting no change, and those with a gap of over 6 eV were about 1.2 eV off. The work and the dipole are unchecked. About a fifth of the library was added after this comparison: most of its magnets, ordered alloys and semimetals, every crystal of over 24 atoms, and those with Pr, Nd or a noble gas.", "properties": {"valence offset": {"bar": "missed, with a mean error in a change of 0.92 eV, against a bar of 0.35 and 1.76 for predicting no change", "least_change_taken_as_resolved": "0.95 eV"}, "conduction offset": {"bar": "missed, with a mean error in a change of 0.70 eV, against a bar of 0.35 and 1.42 for predicting no change", "least_change_taken_as_resolved": "0.95 eV"}}}, "warnings": ["Nothing tests whether the two crystals would react, or whether this interface could be grown. Other faces, endings or oxygen contents can give very different values."], "caution": "Some of these results are doubtful; see the notes after them.", "substrate": {"formula": "SnO2", "space_group": "P4_2/mnm", "lattice_lengths_A": [4.752, 4.752, 3.205], "face": "(100)", "cells_in_the_ending": 1, "outer_planes_before_relaxing": "O, Sn at 0.9 Å, O at 1.8 Å, O at 2.4 Å", "hse06_gap_eV": 2.85, "spin_orbit_coupling_included": true, "bare_ionisation_energy_eV": 9.29, "bare_electron_affinity_eV": 6.43}, "film": {"formula": "FeSi", "space_group": "P2_13", "lattice_lengths_A": [4.399, 4.399, 4.399], "face": "(100)", "cells_in_the_ending": 1, "outer_planes_before_relaxing": "FeSi, FeSi at 0.9 Å, FeSi at 2.2 Å", "hse06_gap_eV": 1.46, "spin_orbit_coupling_included": false, "bare_ionisation_energy_eV": 5.36, "bare_electron_affinity_eV": 3.91}, "fit": "3 cells of FeSi(100) on 4 of SnO₂(100), with [011] along [001], in 60.9 Å² and 228 atoms; the film is strained by +3.0% and +1.8% in the plane and −1.5% along its normal", "values": {"valence_offset_eV": 2.48, "conduction_offset_eV": 1.08, "work_of_separation_J_per_m2": 2.1, "shortest_distance_across_A": 1.65, "interface_dipole_eV": -1.45, "alignment": "staggered (type II), with the lower conduction edge in SnO₂ and the higher valence edge in FeSi"}, "standard_errors": {"valence_offset_eV": 0.2, "conduction_offset_eV": 0.2}, "definitions": {"valence_offset_eV": "The film's valence edge less the substrate's.", "conduction_offset_eV": "The film's conduction edge less the substrate's.", "work_of_separation_J_per_m2": "The energy to part the interface into two relaxed slabs, with the film still strained.", "shortest_distance_across_A": "The shortest distance between an atom of the substrate and one of the film.", "interface_dipole_eV": "How far joining raises the film's levels against the substrate's, from where a common vacuum level puts them.", "standard_errors": "Rough allowances for tied endings, a field in a slab or charge in r²SCAN's bands. They aren't statistical, and leave out the method's own error."}, "search": ["the learned potential PET-MAD, with D3's dispersion, relaxed 32 placings, and has a work of separation of 2.19 J/m² for this one", "SnO₂ ends, before relaxing and in one cell of its face, in O, Sn at 0.9 Å, O at 1.8 Å, O at 2.4 Å", "FeSi ends, before relaxing and in one cell of its face, in FeSi, FeSi at 0.9 Å, FeSi at 2.2 Å"], "other_endings": [], "bonding": "shortest distance across 1.65 Å (Si–O, the film's atom first); contacts within 1.17 times their covalent radii and 0.7 Å of both atoms' shortest: Si–O 4.9 per nm² at 1.65–1.73 Å, Fe–O 6.6 per nm² at 1.81–2.23 Å, Fe–Sn 4.9 per nm² at 2.61–3.12 Å", "structure": {"cell_A": [[-6.41, 0.0, 0.0], [-3.205, -9.504, 0.0], [0.0, 0.0, 56.0]], "symbols": "O Sn O O Sn O O Sn O O Sn O O Sn O O Sn O O Sn O O Sn O O Sn O O Sn O O Sn O O Sn O O Sn O O Sn O O Sn O O Sn O O Sn O O Sn O O Sn O O Sn O O Sn O O Sn O O Sn O O Sn O O Sn O O Sn O O Sn O O Sn O O Sn O O Sn O O Sn O O Sn O Fe Si Si Fe Fe Si Si Fe Fe Si Si Fe Fe Si Si Fe Fe Si Si Fe Fe Si Si Fe Fe Si Si Fe Fe Si Si Fe Fe Si Si Fe Fe Si Si Fe Fe Si Si Fe Fe Si Si Fe Fe Si Si Fe Fe Si Si Fe Fe Si Si Fe Fe Si Si Fe Fe Si Si Fe Fe Si Si Fe Fe Si Si Fe Fe Si Si Fe Fe Si Si Fe Fe Si Si Fe Fe Si Si Fe Fe Si Si Fe Fe Si Si Fe Fe Si Si Fe Fe Si Si Fe Fe Si Si Fe Fe Si Si Fe Fe Si Si Fe Fe Si Si Fe Fe Si Si Fe Fe Si Si Fe", "substrate_atoms": 96, "positions_from_the_learned_potential_A": [[-6.41, -3.03, 6.86], [-4.81, -2.43, 7.9], [-6.41, -1.33, 8.76], [-4.81, -3.78, 9.42], [-6.41, -4.75, 10.3], [-4.81, -0.93, 11.21], [-6.41, -3.3, 11.76], [-4.81, -2.38, 12.67], [-6.41, -1.45, 13.6], [-4.81, -3.83, 14.12], [-6.41, -4.75, 15.05], [-4.81, -0.92, 15.97], [-6.41, -3.3, 16.5], [-4.81, -2.38, 17.42], [-6.41, -1.45, 18.35], [-4.81, -3.83, 18.88], [-6.41, -4.75, 19.8], [-4.8, -0.9, 20.75], [-6.39, -3.29, 21.25], [-4.83, -2.36, 22.21], [-6.44, -1.45, 23.1], [-4.85, -3.9, 23.69], [-6.51, -4.79, 24.63], [-4.84, -1.36, 25.22], [-3.21, -3.03, 6.86], [-1.6, -2.43, 7.9], [-3.2, -1.33, 8.76], [-1.6, -3.78, 9.42], [-3.21, -4.75, 10.3], [-1.6, -0.93, 11.21], [-3.2, -3.3, 11.76], [-1.6, -2.38, 12.67], [-3.2, -1.45, 13.6], [-1.6, -3.83, 14.12], [-3.2, -4.75, 15.05], [-1.6, -0.92, 15.97], [-3.2, -3.3, 16.5], [-1.6, -2.38, 17.42], [-3.2, -1.45, 18.35], [-1.6, -3.83, 18.88], [-3.2, -4.75, 19.8], [-1.61, -0.9, 20.72], [-3.23, -3.31, 21.29], [-1.59, -2.36, 22.1], [-3.17, -1.5, 23.11], [-1.57, -3.82, 23.53], [-3.14, -4.71, 24.42], [-1.56, -1.13, 25.47], [-6.41, -7.78, 6.86], [-4.81, -7.18, 7.9], [-6.41, -6.08, 8.76], [-4.81, -8.53, 9.42], [-6.41, -9.5, 10.3], [-4.81, -5.68, 11.21], [-6.41, -8.05, 11.76], [-4.81, -7.13, 12.67], [-6.41, -6.2, 13.6], [-4.81, -8.58, 14.12], [-3.2, 0.0, 15.05], [-4.81, -5.68, 15.97], [-6.41, -8.05, 16.5], [-4.81, -7.13, 17.42], [-6.41, -6.2, 18.35], [-4.81, -8.58, 18.88], [-3.2, 0.0, 19.8], [-4.81, -5.66, 20.76], [-6.4, -8.06, 21.28], [-4.81, -7.13, 22.18], [-6.41, -6.25, 23.18], [-4.78, -8.58, 23.7], [-3.24, -0.05, 24.52], [-5.04, -5.64, 25.86], [-3.21, -7.78, 6.86], [-8.01, -7.18, 7.9], [-3.2, -6.08, 8.76], [-8.01, -8.53, 9.42], [-3.21, -9.5, 10.3], [-8.01, -5.68, 11.21], [-3.2, -8.05, 11.76], [-8.01, -7.13, 12.67], [-3.2, -6.2, 13.6], [-8.01, -8.58, 14.12], [0.0, 0.0, 15.05], [-8.01, -5.68, 15.97], [-3.2, -8.05, 16.5], [-8.01, -7.13, 17.42], [-3.2, -6.2, 18.35], [-8.01, -8.58, 18.88], [0.0, 0.0, 19.8], [-8.01, -5.65, 20.76], [-3.21, -8.04, 21.27], [-8.0, -7.14, 22.16], [-3.2, -6.26, 23.15], [-8.01, -8.7, 23.52], [-9.55, -9.49, 24.6], [-7.92, -6.92, 25.5], [-5.75, -6.16, 49.11], [-6.76, -4.01, 49.14], [-4.22, -4.5, 48.52], [-1.95, -5.52, 48.31], [-4.21, -6.36, 47.09], [-6.43, -5.51, 47.05], [-5.83, -8.1, 46.24], [-4.98, -3.93, 46.14], [-5.84, -6.24, 44.97], [-6.86, -3.93, 44.88], [-4.23, -4.49, 44.09], [-1.89, -5.5, 44.0], [-4.23, -6.36, 42.81], [-6.41, -5.51, 42.72], [-5.84, -8.11, 41.92], [-4.98, -3.93, 41.83], [-5.84, -6.24, 40.65], [-6.86, -3.93, 40.56], [-4.23, -4.49, 39.76], [-1.89, -5.5, 39.66], [-4.23, -6.36, 38.48], [-6.41, -5.51, 38.39], [-5.84, -8.11, 37.59], [-4.98, -3.93, 37.5], [-5.84, -6.24, 36.31], [-6.86, -3.93, 36.23], [-4.23, -4.49, 35.42], [-1.89, -5.5, 35.33], [-4.23, -6.36, 34.15], [-6.41, -5.51, 34.06], [-5.84, -8.11, 33.26], [-4.98, -3.93, 33.16], [-5.84, -6.24, 31.98], [-6.86, -3.93, 31.89], [-4.23, -4.5, 31.1], [-1.89, -5.5, 30.99], [-4.23, -6.38, 29.83], [-6.42, -5.54, 29.72], [-5.84, -8.14, 28.93], [-5.02, -3.98, 28.87], [-5.8, -6.31, 27.64], [-6.9, -3.9, 27.49], [-4.18, -4.52, 26.89], [-1.94, -5.41, 26.62], [-2.55, -2.99, 49.11], [-3.56, -0.84, 49.14], [-1.01, -1.33, 48.52], [-5.15, -2.35, 48.31], [-7.41, -3.2, 47.09], [-3.22, -2.34, 47.05], [-2.63, -4.94, 46.24], [-1.77, -0.76, 46.14], [-2.64, -3.07, 44.97], [-3.65, -0.76, 44.88], [-1.02, -1.32, 44.09], [-5.09, -2.33, 44.0], [-7.44, -3.19, 42.81], [-3.21, -2.34, 42.72], [-2.64, -4.94, 41.92], [-1.77, -0.76, 41.83], [-2.63, -3.07, 40.65], [-3.66, -0.76, 40.56], [-1.02, -1.32, 39.76], [-5.09, -2.33, 39.66], [-7.44, -3.19, 38.48], [-3.21, -2.34, 38.39], [-2.64, -4.94, 37.59], [-1.77, -0.76, 37.5], [-2.63, -3.07, 36.31], [-3.66, -0.76, 36.23], [-1.02, -1.32, 35.42], [-5.09, -2.33, 35.33], [-7.44, -3.19, 34.15], [-3.21, -2.34, 34.06], [-2.64, -4.94, 33.26], [-1.77, -0.76, 33.16], [-2.63, -3.07, 31.98], [-3.66, -0.76, 31.89], [-1.02, -1.32, 31.1], [-5.09, -2.34, 31.02], [-7.42, -3.19, 29.84], [-3.2, -2.35, 29.79], [-2.63, -4.95, 28.89], [-1.76, -0.77, 28.89], [-2.63, -3.01, 27.76], [-3.7, -0.76, 27.63], [-0.95, -1.61, 26.95], [-5.13, -2.31, 26.76], [-8.96, -9.33, 49.11], [-3.56, -7.18, 49.14], [-7.42, -7.66, 48.52], [-5.15, -8.68, 48.31], [-4.21, -0.03, 47.09], [-3.22, -8.68, 47.05], [-5.83, -1.77, 46.24], [-8.18, -7.1, 46.14], [-9.04, -9.4, 44.97], [-3.65, -7.1, 44.88], [-7.43, -7.66, 44.09], [-5.09, -8.67, 44.0], [-4.23, -0.03, 42.81], [-3.21, -8.68, 42.72], [-5.84, -1.78, 41.92], [-8.18, -7.1, 41.83], [-9.04, -9.41, 40.65], [-3.66, -7.09, 40.56], [-7.43, -7.66, 39.76], [-5.09, -8.67, 39.66], [-4.23, -0.03, 38.48], [-3.21, -8.68, 38.39], [-5.84, -1.78, 37.59], [-8.18, -7.1, 37.5], [-9.04, -9.41, 36.31], [-3.66, -7.09, 36.23], [-7.43, -7.66, 35.42], [-5.09, -8.67, 35.33], [-4.23, -0.03, 34.15], [-3.21, -8.68, 34.06], [-5.84, -1.78, 33.26], [-8.18, -7.1, 33.16], [-9.04, -9.41, 31.98], [-3.66, -7.09, 31.89], [-7.44, -7.65, 31.1], [-5.09, -8.67, 31.01], [-4.25, -0.02, 29.83], [-3.21, -8.67, 29.73], [-5.79, -1.75, 28.94], [-8.16, -7.09, 28.81], [-9.08, -9.32, 27.62], [-3.66, -7.19, 27.56], [-7.37, -7.83, 26.75], [-5.23, -8.86, 26.69]], "relaxed_positions_A": [[-6.41, -3.03, 6.86], [-4.81, -2.43, 7.9], [-6.41, -1.33, 8.76], [-4.81, -3.78, 9.42], [-6.41, -4.75, 10.3], [-4.81, -0.93, 11.21], [-6.41, -3.3, 11.76], [-4.81, -2.38, 12.67], [-6.41, -1.45, 13.6], [-4.81, -3.83, 14.12], [-6.41, -4.75, 15.05], [-4.81, -0.92, 15.97], [-6.41, -3.3, 16.5], [-4.81, -2.38, 17.42], [-6.41, -1.45, 18.35], [-4.81, -3.83, 18.88], [-6.41, -4.75, 19.8], [-4.8, -0.92, 20.73], [-6.39, -3.29, 21.24], [-4.83, -2.37, 22.22], [-6.44, -1.43, 23.09], [-4.86, -3.89, 23.72], [-6.54, -4.82, 24.64], [-4.85, -1.32, 25.25], [-3.21, -3.03, 6.86], [-1.6, -2.43, 7.9], [-3.2, -1.33, 8.76], [-1.6, -3.78, 9.42], [-3.21, -4.75, 10.3], [-1.6, -0.93, 11.21], [-3.2, -3.3, 11.76], [-1.6, -2.38, 12.67], [-3.2, -1.45, 13.6], [-1.6, -3.83, 14.12], [-3.2, -4.75, 15.05], [-1.6, -0.92, 15.97], [-3.2, -3.3, 16.5], [-1.6, -2.38, 17.42], [-3.2, -1.45, 18.35], [-1.6, -3.83, 18.88], [-3.2, -4.75, 19.8], [-1.61, -0.91, 20.7], [-3.23, -3.31, 21.27], [-1.59, -2.35, 22.12], [-3.18, -1.49, 23.11], [-1.59, -3.81, 23.53], [-3.15, -4.74, 24.45], [-1.54, -1.15, 25.46], [-6.41, -7.78, 6.86], [-4.81, -7.18, 7.9], [-6.41, -6.08, 8.76], [-4.81, -8.53, 9.42], [-6.41, -9.5, 10.3], [-4.81, -5.68, 11.21], [-6.41, -8.05, 11.76], [-4.81, -7.13, 12.67], [-6.41, -6.2, 13.6], [-4.81, -8.58, 14.12], [-3.2, 0.0, 15.05], [-4.81, -5.68, 15.97], [-6.41, -8.05, 16.5], [-4.81, -7.13, 17.42], [-6.41, -6.2, 18.35], [-4.81, -8.58, 18.88], [-3.2, 0.0, 19.8], [-4.81, -5.66, 20.74], [-6.4, -8.03, 21.23], [-4.81, -7.14, 22.16], [-6.42, -6.25, 23.17], [-4.78, -8.61, 23.59], [-3.22, -0.02, 24.51], [-5.0, -5.58, 25.85], [-3.21, -7.78, 6.86], [-8.01, -7.18, 7.9], [-3.2, -6.08, 8.76], [-8.01, -8.53, 9.42], [-3.21, -9.5, 10.3], [-8.01, -5.68, 11.21], [-3.2, -8.05, 11.76], [-8.01, -7.13, 12.67], [-3.2, -6.2, 13.6], [-8.01, -8.58, 14.12], [0.0, 0.0, 15.05], [-8.01, -5.68, 15.97], [-3.2, -8.05, 16.5], [-8.01, -7.13, 17.42], [-3.2, -6.2, 18.35], [-8.01, -8.58, 18.88], [0.0, 0.0, 19.8], [-8.01, -5.66, 20.74], [-3.21, -8.02, 21.22], [-8.01, -7.15, 22.16], [-3.21, -6.26, 23.12], [-8.0, -8.72, 23.46], [-9.56, -9.44, 24.61], [-7.94, -7.05, 25.53], [-5.75, -6.21, 49.16], [-6.76, -4.06, 49.19], [-4.21, -4.54, 48.57], [-1.94, -5.56, 48.36], [-4.2, -6.41, 47.14], [-6.42, -5.56, 47.1], [-5.83, -8.15, 46.29], [-4.97, -3.98, 46.2], [-5.84, -6.28, 45.03], [-6.86, -3.98, 44.93], [-4.22, -4.54, 44.14], [-1.89, -5.55, 44.05], [-4.23, -6.41, 42.87], [-6.41, -5.56, 42.78], [-5.84, -8.16, 41.97], [-4.97, -3.98, 41.88], [-5.84, -6.29, 40.7], [-6.86, -3.97, 40.61], [-4.22, -4.54, 39.81], [-1.89, -5.55, 39.72], [-4.23, -6.41, 38.53], [-6.41, -5.56, 38.44], [-5.84, -8.16, 37.64], [-4.97, -3.98, 37.55], [-5.84, -6.29, 36.37], [-6.86, -3.97, 36.28], [-4.22, -4.54, 35.48], [-1.89, -5.55, 35.38], [-4.23, -6.41, 34.2], [-6.41, -5.56, 34.11], [-5.84, -8.16, 33.31], [-4.97, -3.98, 33.22], [-5.84, -6.29, 32.03], [-6.86, -3.97, 31.95], [-4.23, -4.54, 31.13], [-1.88, -5.56, 31.04], [-4.21, -6.43, 29.86], [-6.41, -5.57, 29.76], [-5.81, -8.18, 28.97], [-5.0, -4.0, 28.91], [-5.8, -6.31, 27.67], [-6.87, -3.93, 27.55], [-4.14, -4.56, 26.95], [-1.9, -5.5, 26.63], [-2.55, -3.04, 49.16], [-3.55, -0.89, 49.19], [-1.01, -1.38, 48.57], [-5.15, -2.4, 48.36], [-7.41, -3.24, 47.14], [-3.22, -2.39, 47.1], [-2.63, -4.98, 46.29], [-1.77, -0.81, 46.2], [-2.63, -3.12, 45.03], [-3.65, -0.81, 44.93], [-1.02, -1.37, 44.14], [-5.09, -2.38, 44.05], [-7.44, -3.24, 42.87], [-3.21, -2.39, 42.78], [-2.64, -4.99, 41.97], [-1.77, -0.81, 41.88], [-2.63, -3.12, 40.7], [-3.66, -0.81, 40.61], [-1.02, -1.37, 39.81], [-5.09, -2.38, 39.72], [-7.44, -3.24, 38.53], [-3.21, -2.39, 38.44], [-2.64, -4.99, 37.64], [-1.77, -0.81, 37.55], [-2.63, -3.12, 36.37], [-3.66, -0.81, 36.28], [-1.02, -1.37, 35.48], [-5.09, -2.38, 35.38], [-7.44, -3.24, 34.2], [-3.21, -2.39, 34.11], [-2.64, -4.99, 33.31], [-1.77, -0.81, 33.22], [-2.63, -3.12, 32.03], [-3.66, -0.81, 31.95], [-1.02, -1.38, 31.14], [-5.09, -2.38, 31.07], [-7.41, -3.25, 29.89], [-3.2, -2.4, 29.81], [-2.61, -4.99, 28.96], [-1.76, -0.83, 28.93], [-2.61, -3.08, 27.78], [-3.67, -0.79, 27.67], [-0.98, -1.66, 26.95], [-5.12, -2.31, 26.74], [-8.96, -9.38, 49.16], [-3.55, -7.23, 49.19], [-7.42, -7.71, 48.57], [-5.15, -8.73, 48.36], [-4.2, -0.08, 47.14], [-3.22, -8.72, 47.1], [-5.83, -1.82, 46.29], [-8.18, -7.14, 46.2], [-9.04, -9.45, 45.03], [-3.65, -7.15, 44.93], [-7.43, -7.71, 44.14], [-5.09, -8.72, 44.05], [-4.23, -0.07, 42.87], [-3.21, -8.72, 42.78], [-5.84, -1.82, 41.97], [-8.18, -7.15, 41.88], [-9.04, -9.46, 40.7], [-3.66, -7.14, 40.61], [-7.43, -7.71, 39.81], [-5.09, -8.72, 39.72], [-4.23, -0.07, 38.53], [-3.21, -8.72, 38.44], [-5.84, -1.82, 37.64], [-8.18, -7.15, 37.55], [-9.04, -9.46, 36.37], [-3.66, -7.14, 36.28], [-7.43, -7.71, 35.48], [-5.09, -8.72, 35.38], [-4.23, -0.07, 34.2], [-3.21, -8.72, 34.11], [-5.84, -1.82, 33.31], [-8.18, -7.15, 33.22], [-9.04, -9.46, 32.03], [-3.66, -7.14, 31.95], [-7.43, -7.7, 31.14], [-5.09, -8.71, 31.06], [-4.24, -0.07, 29.87], [-3.21, -8.72, 29.77], [-5.81, -1.8, 28.99], [-8.14, -7.13, 28.85], [-9.07, -9.39, 27.68], [-3.64, -7.21, 27.6], [-7.32, -7.87, 26.81], [-5.2, -8.87, 26.73]], "largest_force_eV_per_A": 0.07}, "notes_on_the_results": {"known_limit": "The crystals have begun to react or mix, which the values include, where atoms have lost at least half of their shortest bonds to their own crystal and are bonded to the other: 1 O of SnO₂ (from Sn to Si).", "warnings": ["Alone, the slab of FeSi has states deep in its gap, as a face that isn't fully reconstructed does. Its bare levels, the dipole and the work may therefore be far from a real surface's.", "In r²SCAN's narrower gaps the two crystals' bands overlap, so charge that passes between them may make the offsets too small.", "The interface has rearranged, moving an atom of O in SnO₂ by 1.4 Å. The work includes that, and another search could end elsewhere."]}, "run_times": ["structure search with the learned potential PET-MAD and D3 (228 atoms): 668 s on 16 vCPUs (AMD EPYC).", "r²SCAN+rVV10 potentials and edges of a bulk crystal in our DFT code, 2 runs (6 to 8 atoms): 6 s each on 16 vCPUs (AMD EPYC, Intel Xeon).", "HSE06 band edges of a bulk crystal in our DFT code, 2 runs (6 to 8 atoms): 5 to 10 s each on 16 vCPUs (AMD EPYC).", "r²SCAN+rVV10 relaxation of a slab in our DFT code, 3 runs (96 to 228 atoms): 86 to 1,461 s each on 16 vCPUs (AMD EPYC, Intel Xeon).", "r²SCAN+rVV10 single point of a slab in our DFT code, 3 runs (96 to 228 atoms): 37 to 372 s each on 16 vCPUs (AMD EPYC)."]}